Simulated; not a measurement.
{"series": "Wet etching by H₂O₂ with HF, as an oxidant, with 3 further water molecules: M(OH)₂ with two M′H₃ groups, one of which leaves", "what_changes": "the elements M and M′", "about": "These values are gathered from the members' own records, and the series may have further members that aren't given here. A pair of members is compared in the methods that have both. The methods disagree on it if two put it in opposite orders, each by more than any stated margin, and it's otherwise too close to tell if one is within that margin. Signs are counted likewise. A percentage is null where the mean size is within the margin. Agreement between methods doesn't show that they're right.", "quantities": [{"quantity": "the free-energy barrier at 25 °C, in kJ/mol, as the largest rise from the separate reactants, their complex or an intermediate", "methods_and_checks": ["Each cluster is a free molecule, whose name gives the bond that breaks after a dash, or as atoms 1 and 2 of its SMILES, and one step's rate isn't a film's etch rate. The functionals' values are def2-TZVPD single points by PySCF 2.15.1, in SMD water unless another continuum is named, on B3LYP-D4's structures, which a learned potential proposed, and with B3LYP-D4's vibrations. Any CCSD(T) is Psi4 1.11's DLPNO, with MP2's correction to the basis limit and ωB97M-V's solvation. The separate reactants are the cluster alone, and the etchant with its waters, each at 1 mol/L but for water, which is pure. Every method's barrier is along the path whose top is the lowest found by ωB97M-V, though it may start from a minimum beside that path, and every method's highest free energy is on that same path, which needn't be the lowest by the other methods. These calculations missed their check against measurements. ωB97M-V's barriers are 13 kJ/mol (17%) off on average for molecules in water, and order 49 of 53 clearly different pairs rightly, but its differences are about as far off as the measured ones are large. Against films' etch rates it's 27 kJ/mol (30%) off for Si, Ge and their compounds, and 44 (54%) too low for metals' oxides. It orders only 24 of 35 clear pairs of films rightly, and wrongly makes nitride faster than silica in dilute HF, and Ge slower than Si in H₂O₂.", "In our oxidations by peroxides, ωB97M-V is on average 14 kJ/mol (about 12% of the barrier) above CCSD(T) at 100 highest saddles whose O–O is over 1.7 Å, by up to 49, but on average level with it at 292 shorter ones. So a barrier with a long O–O is probably too high, and its choice between two mechanisms with unlike O–O lengths is unreliable.", "The products' complex is the lowest oxidised form that was found, which may lie further steps beyond the last saddle.", "The etchant's parts start together, and the cost of bringing them together from a dilute bath is left out."], "members": [{"member": "Si(SiH₃)(OH)₂–SiH₃", "note": "Oxidation in several steps. Its zero leaves out the coming together of HF and H₂O₂ from a dilute bath, whose free energy is +10 kJ/mol by ωB97M-V at 1 mol/L, from three waters round each.", "ωB97M-V": 89.4, "PBE0-D3(BJ)": 74.0, "r²SCAN-D4": 60.1, "LC-ωPBE-D3(BJ)": 107.5, "ωB97M-V in C-PCM": 93.6}, {"member": "Si(GeH₃)(OH)₂–GeH₃", "note": "Oxidation in several steps. Its zero leaves out the coming together of HF and H₂O₂ from a dilute bath, whose free energy is +10 kJ/mol by ωB97M-V at 1 mol/L, from three waters round each.", "ωB97M-V": 92.1, "PBE0-D3(BJ)": 77.9, "r²SCAN-D4": 68.0, "LC-ωPBE-D3(BJ)": 111.0, "ωB97M-V in C-PCM": 85.7}, {"member": "Ge(SiH₃)(OH)₂–SiH₃", "note": "Oxidation in several steps. Its zero leaves out the coming together of HF and H₂O₂ from a dilute bath, whose free energy is +10 kJ/mol by ωB97M-V at 1 mol/L, from three waters round each.", "ωB97M-V": 60.5, "PBE0-D3(BJ)": 58.2, "r²SCAN-D4": 51.0, "LC-ωPBE-D3(BJ)": 96.3, "ωB97M-V in C-PCM": 62.5}], "agreement": {"margin": 4.0, "all methods": {"on_each_member's_sign": {"agree": 3, "disagree": 0}, "on_each_pair's_order": {"agree": 2, "disagree": 1}}, "PBE0-D3(BJ) against ωB97M-V": {"on_each_member's_sign": {"agree": 3, "disagree": 0}, "on_each_pair's_order": {"agree": 2, "disagree": 0, "too_close_to_tell": 1}, "mean_difference": -10.6, "mean_absolute_difference_as_percent_of_the_mean_size": 13.2, "mean_absolute_difference_in_changes_between_members_as_percent_of_their_mean_size": 41.5}, "r²SCAN-D4 against ωB97M-V": {"on_each_member's_sign": {"agree": 3, "disagree": 0}, "on_each_pair's_order": {"agree": 2, "disagree": 0, "too_close_to_tell": 1}, "mean_difference": -21.0, "mean_absolute_difference_as_percent_of_the_mean_size": 26.0, "mean_absolute_difference_in_changes_between_members_as_percent_of_their_mean_size": 62.7}, "LC-ωPBE-D3(BJ) against ωB97M-V": {"on_each_member's_sign": {"agree": 3, "disagree": 0}, "on_each_pair's_order": {"agree": 2, "disagree": 0, "too_close_to_tell": 1}, "mean_difference": 24.3, "mean_absolute_difference_as_percent_of_the_mean_size": 30.1, "mean_absolute_difference_in_changes_between_members_as_percent_of_their_mean_size": 56.0}, "ωB97M-V in C-PCM against ωB97M-V": {"on_each_member's_sign": {"agree": 3, "disagree": 0}, "on_each_pair's_order": {"agree": 2, "disagree": 0, "too_close_to_tell": 1}, "mean_difference": -0.0667, "mean_absolute_difference_as_percent_of_the_mean_size": 5.2, "mean_absolute_difference_in_changes_between_members_as_percent_of_their_mean_size": 33.5}}}, {"quantity": "the path's highest free energy above the separate reactants at 25 °C, in kJ/mol", "methods_and_checks": ["Each cluster is a free molecule, whose name gives the bond that breaks after a dash, or as atoms 1 and 2 of its SMILES, and one step's rate isn't a film's etch rate. The functionals' values are def2-TZVPD single points by PySCF 2.15.1, in SMD water unless another continuum is named, on B3LYP-D4's structures, which a learned potential proposed, and with B3LYP-D4's vibrations. Any CCSD(T) is Psi4 1.11's DLPNO, with MP2's correction to the basis limit and ωB97M-V's solvation. The separate reactants are the cluster alone, and the etchant with its waters, each at 1 mol/L but for water, which is pure. Every method's barrier is along the path whose top is the lowest found by ωB97M-V, though it may start from a minimum beside that path, and every method's highest free energy is on that same path, which needn't be the lowest by the other methods. These calculations missed their check against measurements. ωB97M-V's barriers are 13 kJ/mol (17%) off on average for molecules in water, and order 49 of 53 clearly different pairs rightly, but its differences are about as far off as the measured ones are large. Against films' etch rates it's 27 kJ/mol (30%) off for Si, Ge and their compounds, and 44 (54%) too low for metals' oxides. It orders only 24 of 35 clear pairs of films rightly, and wrongly makes nitride faster than silica in dilute HF, and Ge slower than Si in H₂O₂.", "In our oxidations by peroxides, ωB97M-V is on average 14 kJ/mol (about 12% of the barrier) above CCSD(T) at 100 highest saddles whose O–O is over 1.7 Å, by up to 49, but on average level with it at 292 shorter ones. So a barrier with a long O–O is probably too high, and its choice between two mechanisms with unlike O–O lengths is unreliable.", "The products' complex is the lowest oxidised form that was found, which may lie further steps beyond the last saddle.", "The etchant's parts start together, and the cost of bringing them together from a dilute bath is left out."], "members": [{"member": "Si(SiH₃)(OH)₂–SiH₃", "ωB97M-V": 89.4, "PBE0-D3(BJ)": 74.0, "r²SCAN-D4": 60.1, "LC-ωPBE-D3(BJ)": 107.5, "ωB97M-V in C-PCM": 93.6}, {"member": "Si(GeH₃)(OH)₂–GeH₃", "ωB97M-V": 92.1, "PBE0-D3(BJ)": 77.9, "r²SCAN-D4": 68.0, "LC-ωPBE-D3(BJ)": 111.0, "ωB97M-V in C-PCM": 85.7}, {"member": "Ge(SiH₃)(OH)₂–SiH₃", "ωB97M-V": 60.5, "PBE0-D3(BJ)": 58.2, "r²SCAN-D4": 51.0, "LC-ωPBE-D3(BJ)": 96.3, "ωB97M-V in C-PCM": 62.5}], "agreement": {"margin": 4.0, "all methods": {"on_each_member's_sign": {"agree": 3, "disagree": 0}, "on_each_pair's_order": {"agree": 2, "disagree": 1}}, "PBE0-D3(BJ) against ωB97M-V": {"on_each_member's_sign": {"agree": 3, "disagree": 0}, "on_each_pair's_order": {"agree": 2, "disagree": 0, "too_close_to_tell": 1}, "mean_difference": -10.6, "mean_absolute_difference_as_percent_of_the_mean_size": 13.2, "mean_absolute_difference_in_changes_between_members_as_percent_of_their_mean_size": 41.5}, "r²SCAN-D4 against ωB97M-V": {"on_each_member's_sign": {"agree": 3, "disagree": 0}, "on_each_pair's_order": {"agree": 2, "disagree": 0, "too_close_to_tell": 1}, "mean_difference": -21.0, "mean_absolute_difference_as_percent_of_the_mean_size": 26.0, "mean_absolute_difference_in_changes_between_members_as_percent_of_their_mean_size": 62.7}, "LC-ωPBE-D3(BJ) against ωB97M-V": {"on_each_member's_sign": {"agree": 3, "disagree": 0}, "on_each_pair's_order": {"agree": 2, "disagree": 0, "too_close_to_tell": 1}, "mean_difference": 24.3, "mean_absolute_difference_as_percent_of_the_mean_size": 30.1, "mean_absolute_difference_in_changes_between_members_as_percent_of_their_mean_size": 56.0}, "ωB97M-V in C-PCM against ωB97M-V": {"on_each_member's_sign": {"agree": 3, "disagree": 0}, "on_each_pair's_order": {"agree": 2, "disagree": 0, "too_close_to_tell": 1}, "mean_difference": -0.0667, "mean_absolute_difference_as_percent_of_the_mean_size": 5.2, "mean_absolute_difference_in_changes_between_members_as_percent_of_their_mean_size": 33.5}}}]}